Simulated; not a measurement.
{"series": "Adsorption of HF on layered materials", "what_changes": "the material", "about": "These values are gathered from the members' own records, and the series may have further members that aren't given here. A pair of members is compared in the methods that have both. The methods disagree on it if two put it in opposite orders, each by more than any stated margin, and it's otherwise too close to tell if one is within that margin. Signs are counted likewise. A percentage is null where the mean size is within the margin. Agreement between methods doesn't show that they're right.", "quantities": [{"quantity": "adsorption energy, in eV", "methods_and_checks": ["Plane-wave PAW DFT, with one adsorbate in a periodic slab's cell. A learned potential proposed the poses, r²SCAN+rVV10 relaxed the best, and the other functionals took its lowest structure, which they relaxed again on metals and left as it was elsewhere, so another form may be lower in them. Each value is for the lowest structure found in which the adsorbate stays whole, counted from the clean slab and the free adsorbate, and is negative for binding. A member that reacted in every start, or in effect in its lowest structure, is missing. Reactions weren't searched for and no barrier was calculated, so a member with no remark on a lower product may be only metastable too. Members can also differ in their cell, as each one's coverage shows, and unlike surfaces in their slab's thickness and in how fully they're ended."], "members": [{"member": "a free sheet of graphene", "note": "0.8 per nm²; no bond to the surface; its class is unchecked against measurements", "r²SCAN+rVV10": -0.15, "rev-vdW-DF2": -0.13, "RPBE-D3": -0.16}, {"member": "graphite(0001)", "note": "0.8 per nm²; no bond to the surface; its class is unchecked against measurements", "r²SCAN+rVV10": -0.15, "rev-vdW-DF2": -0.13, "RPBE-D3": -0.16}, {"member": "a free monolayer of h-BN", "note": "0.7 per nm²; hydrogen-bonded; its class is unchecked against measurements", "r²SCAN+rVV10": -0.22, "rev-vdW-DF2": -0.2, "RPBE-D3": -0.21, "HSE06-D3": -0.19, "ωB97M-V": -0.19}, {"member": "a free monolayer of MoS₂", "note": "0.7 per nm²; hydrogen-bonded; its class is unchecked against measurements", "r²SCAN+rVV10": -0.16, "rev-vdW-DF2": -0.14, "RPBE-D3": -0.14, "HSE06-D3": -0.16, "ωB97M-V": -0.13}, {"member": "a free monolayer of MoSe₂", "note": "0.7 per nm²; hydrogen-bonded; its class is unchecked against measurements", "r²SCAN+rVV10": -0.16, "rev-vdW-DF2": -0.14, "RPBE-D3": -0.15, "HSE06-D3": -0.16, "ωB97M-V": -0.13}, {"member": "a free monolayer of WS₂", "note": "0.7 per nm²; hydrogen-bonded; its class is unchecked against measurements", "r²SCAN+rVV10": -0.15, "rev-vdW-DF2": -0.14, "RPBE-D3": -0.15, "HSE06-D3": -0.16, "ωB97M-V": -0.13}, {"member": "a free monolayer of WSe₂", "note": "0.7 per nm²; hydrogen-bonded; its class is unchecked against measurements", "r²SCAN+rVV10": -0.16, "rev-vdW-DF2": -0.14, "RPBE-D3": -0.15, "HSE06-D3": -0.17, "ωB97M-V": -0.13}], "agreement": {"margin": 0.05, "all methods": {"on_each_member's_sign": {"agree": 7, "disagree": 0}, "on_each_pair's_order": {"agree": 0, "disagree": 0, "too_close_to_tell": 21}}, "rev-vdW-DF2 against r²SCAN+rVV10": {"on_each_member's_sign": {"agree": 7, "disagree": 0}, "on_each_pair's_order": {"agree": 6, "disagree": 0, "too_close_to_tell": 15}, "mean_difference": 0.0186, "mean_absolute_difference_as_percent_of_the_mean_size": 11.3, "mean_absolute_difference_in_changes_between_members_as_percent_of_their_mean_size": null}, "RPBE-D3 against r²SCAN+rVV10": {"on_each_member's_sign": {"agree": 7, "disagree": 0}, "on_each_pair's_order": {"agree": 4, "disagree": 0, "too_close_to_tell": 17}, "mean_difference": 0.00429, "mean_absolute_difference_as_percent_of_the_mean_size": 6.1, "mean_absolute_difference_in_changes_between_members_as_percent_of_their_mean_size": null}, "HSE06-D3 against r²SCAN+rVV10": {"on_each_member's_sign": {"agree": 5, "disagree": 0}, "on_each_pair's_order": {"agree": 0, "disagree": 0, "too_close_to_tell": 10}, "mean_difference": 0.002, "mean_absolute_difference_as_percent_of_the_mean_size": 5.9, "mean_absolute_difference_in_changes_between_members_as_percent_of_their_mean_size": null}, "ωB97M-V against r²SCAN+rVV10": {"on_each_member's_sign": {"agree": 5, "disagree": 0}, "on_each_pair's_order": {"agree": 4, "disagree": 0, "too_close_to_tell": 6}, "mean_difference": 0.028, "mean_absolute_difference_as_percent_of_the_mean_size": 16.5, "mean_absolute_difference_in_changes_between_members_as_percent_of_their_mean_size": null}}}]}